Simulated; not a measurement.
{"reaction": "MoO2(acac)2 + SiH(NH2)3 → MoH(O)(OSi(NH2)3)(acac)2", "site": "SiH(NH2)3 stands for a hydride on nitride. The surface is silicon nitride.", "what": "Addition across Mo=O. It breaks Si–H, and makes Mo–H and Si–O.", "abbreviations": {"acac": "acetylacetonate, C5H7O2"}, "about": "In area-selective deposition, unwanted growth often starts at a few sites or flaws of the surface that should stay bare. This is one first reaction at such a site, of a precursor, a fragment of one, an inhibitor, a co-reactant or a by-product. The second reactant is a small molecule that stands for one site of a surface, and its other groups only cap the bonds that would go on into the solid. It's free in the gas, so it lacks the solid's stiffness, crowding and neighbouring sites, and a cap that bends round and binds can set a value or a trend. Each molecule is taken as a monomer, though some dimerise, as many of Al's do. The entropies and rates are those of two free molecules, so they don't give a chance of sticking to a surface. The reaction was listed by rule, so the same pair may react faster in another way, and its molecules may never have been made. A complex may be held by a cap, and needn't be the lowest. Formulas show which atoms were joined at the start, and no multiple bonds.", "method": {"program": "PySCF 2.15.1, in Gaussian basis sets with density fitting. Elements beyond Kr have scalar-relativistic core potentials, and lighter ones no relativity.", "search": "The learned potential OrbMol-v2 searched each molecule's shapes, conformers and spins. It sought the path from random guesses with the bonds half made, and by drawing the free molecules together, and followed each saddle down on both sides. Isomers of one complex are taken to interconvert freely.", "structures": "The lowest few forms of each molecule and the lowest path's saddles were relaxed in ωB97X-D3(BJ), in def2-TZVP with def2-SVP on C and H. So were that path's intermediates, and the reactants' complex and the deepest one where the potential binds them by over 34 kJ/mol, in one whole spin. That functional also gave the harmonic vibrations (by finite differences), the dipoles, the Mayer bond orders and the Hirshfeld charges, whose free atoms are spherical, spin-restricted Hartree–Fock ones.", "energies": "Single points on those structures in def2-TZVPD, with no counterpoise correction. ωB97M-V is the main method, and each molecule has the spin that is lowest in it. Open shells are unrestricted, and so is a singlet saddle, pair's complex or molecule with a partly filled d shell, where ωB97X-D3(BJ) finds that lower. Those states were tested for stability only in that functional, from which the others start. The d⁰ molecules of Cr, Ru and Os were tested too, unless a doubt says otherwise, but are taken as open shells only where all four functionals prefer that by 8 kJ/mol or more, since exact exchange favours it. Other singlet molecules are restricted and untested. r²SCAN has no exact exchange, and usually puts barriers too low. Spin–orbit coupling is left out, but for the levels of free O, OH and halogen atoms, which are from separate first-order PBE0 runs in our DFT code.", "thermal_terms": "Ideal gases at 1 bar, of rigid rotors with unscaled harmonic vibrations, each in one conformer. The entropy of modes under about 100 cm⁻¹ is damped by Grimme's formula. All the methods share these terms.", "rates": "Transition-state theory from the free reactants over each saddle, with Eckart's tunnelling. That is in series with their meeting, as hard spheres 5 Å across, and with the products' parting, by detailed balance with such a meeting (or for a single product, with its falling apart at kT/h). They're forward rates, in the limit of high pressure, with any complex in a steady state. An error of 10 kJ/mol changes one eightfold at 300 °C. The shared entropies' error can be tenfold too, and isn't in the spread."}, "known_errors": ["Against measurements on small molecules, ωB97M-V missed three of our five marks. Its reaction enthalpies are off by 7 kJ/mol on average (8%) in 27 cases with no transition metal, which passed, and by 20 (24%) in 14 with one, which missed. Its 16 rates of abstraction are off threefold on average, which passed. Its 12 other rates are off twentyfold, and their changes between like cases by 106%, which missed. The worst are its only two of transition metals: Ti(NMe2)4 with NH3 is ten million times too slow, for no known reason, and Fe(CO)4 with H2, which changes spin, 20,000 times too fast. Its 20 activation energies are off by 7 kJ/mol (42%), which missed. In that order CCSD(T), which lacks that Ti case, is off by 6%, 16%, elevenfold, eightfold and 21%. Four more cases have no calculated rate. Nearly all the rates are of silanes and germanes, and none is of Mo, W, Ru, Rh or Ir, nor of an exchange between centres, a silylation, an addition to an oxo or a transfer of O.", "In 47 random cases with a rate, most of them small, a separate search from other random starts gave one over ten times higher in 1 (2%), by 300,000 times, and over ten times lower in 2.", "DFT refines only the potential's lowest saddle for a stage, unless that fails. ", "No site's model was checked against a measurement on a surface. So a small difference between two sites may be chance."], "molecules": {"MoO2(acac)2": {"spin": "singlet", "charges_e": ["Mo +0.93"], "dipole_D": 7.13, "symmetry_number": 2}, "SiH(NH2)3": {"spin": "singlet", "reacting_bonds": ["Si–H 1.49 Å, order 0.95"], "charges_e": ["Si +0.42"], "dipole_D": 1.11, "symmetry_number": 1}, "MoH(O)(OSi(NH2)3)(acac)2": {"spin": "singlet", "reacting_bonds": ["Mo–H 1.62 Å, order 0.94", "Si–O 1.62 Å, order 1.17"], "charges_e": ["Mo +0.85", "Si +0.45"], "dipole_D": 4.67, "symmetry_number": 1}}, "the_parted_bond_in_the_product": "Si–H 2.80 Å, order 0.00", "reaction_enthalpy_at_298_K_kJ_mol": {"ωB97M-V": -49.3, "PW6B95-D3(BJ)": -41.1, "PBE0-D3(BJ)": -37.3, "r²SCAN-D4": -35.9, "range": "13.4 kJ/mol, 33% of their mean size", "signs": "agree"}, "of_which_zero_point_kJ_mol": 10.1, "reaction_entropy_at_298_K_J_mol_K": -206.9, "ωB97M-V_reaction_free_energy_at_1_bar_kJ_mol": {"100 °C": 28.5, "200 °C": 49.9, "300 °C": 71.2, "400 °C": 92.4}, "paths": [{"whole_spin": "singlet", "tries": 224, "path": "The lowest found. A lower one may exist.", "stages": [{"saddle_between": "the reactants' complex and the product, by descents on the potential, whose saddle is like this one", "imaginary_mode_cm-1": "179i", "enthalpy_over_the_free_reactants_at_298_K_kJ_mol": {"ωB97M-V": 82.0, "PW6B95-D3(BJ)": 73.5, "PBE0-D3(BJ)": 76.8, "r²SCAN-D4": 62.7, "range": "19.3 kJ/mol, 26% of their mean size", "signs": "agree"}, "of_which_zero_point_kJ_mol": 8.4, "entropy_at_298_K_J_mol_K": -204.2, "parting": ["Si–H 1.56 Å, order 0.56"], "forming": ["Mo–H 1.91 Å, order 0.39", "Si–O 2.15 Å, order 0.36"], "other_bonds_between_the_two": ["Mo–Si 2.89 Å, order 0.25"], "charge_on_the_first_reactants_atoms_e": 0.0, "structure_Å": "Mo 0.00 0.00 0.00; C 1.41 -1.67 -3.83; H 0.79 -0.93 -4.37; H 1.36 -2.64 -4.34; H 2.45 -1.29 -3.84; C 0.93 -1.74 -2.40; O 1.04 -0.66 -1.74; C 0.43 -2.94 -1.87; H 0.38 -3.82 -2.51; C 0.18 -3.06 -0.50; C -0.11 -4.42 0.10; H 0.63 -4.62 0.90; H -1.10 -4.38 0.58; H -0.08 -5.22 -0.64; O 0.22 -2.10 0.33; C 1.97 3.23 -2.11; H 1.45 2.96 -3.03; H 1.41 4.06 -1.65; H 2.99 3.56 -2.35; C 1.96 2.05 -1.17; O 0.77 1.69 -0.83; C 3.14 1.47 -0.74; H 4.08 1.89 -1.08; C 3.16 0.41 0.21; C 4.48 -0.10 0.72; H 4.60 -1.15 0.39; H 4.47 -0.10 1.82; H 5.34 0.49 0.36; O 2.13 -0.14 0.66; O -1.42 -0.33 -0.81; O -0.31 -0.12 1.70; N -2.43 1.07 2.58; H -3.13 1.59 3.08; H -2.42 0.08 2.78; Si -1.09 1.87 1.91; H -0.99 1.60 0.38; N 0.46 2.19 2.56; H 0.59 3.02 3.11; H 1.07 1.43 2.83; N -1.71 3.50 1.80; H -2.64 3.62 1.42; H -1.10 4.21 1.44"}], "lowest_complexes_found": [{"what": "the reactants' complex", "enthalpy_over_the_free_reactants_at_298_K_kJ_mol": {"ωB97M-V": -29.6, "PW6B95-D3(BJ)": -29.9, "PBE0-D3(BJ)": -31.2, "r²SCAN-D4": -29.3, "range": "1.9 kJ/mol, 6% of their mean size", "signs": "agree"}, "entropy_at_298_K_J_mol_K": -178.9, "parting": ["Si–H 1.49 Å, order 0.94"], "forming": ["Mo–H 4.07 Å, order 0.00", "Si–O 3.59 Å, order 0.00"], "charge_on_the_first_reactants_atoms_e": 0.06}]}], "rates": {"°C": [100, 200, 300, 400], "log10_rate_constant_cm3_per_molecule_and_s": {"ωB97M-V": [-28.6, -26.1, -24.5, -23.3], "PW6B95-D3(BJ)": [-27.5, -25.2, -23.7, -22.6], "PBE0-D3(BJ)": [-27.9, -25.6, -24.0, -22.9], "r²SCAN-D4": [-25.9, -24.0, -22.7, -21.8], "range": [2.7, 2.1, 1.8, 1.5]}, "ωB97M-V_log10_chance_per_collision": [-19.1, -16.6, -15.0, -13.9], "ωB97M-V_limited_at_300_°C_by": "a saddle", "ωB97M-V_tunnelling_factor_at_the_highest_saddle": [1.0, 1.0, 1.0, 1.0]}, "doubts": ["Some of these results are doubtful; see the notes after them."], "notes_on_the_results": {"doubts": ["In ωB97X-D3(BJ) MoH(O)(OSi(NH2)3)(acac)2 has a singlet form at least 134 kJ/mol lower, in which a new H–O bond has formed and a ligand has left the Mo, so it may not last."]}, "run_times": ["search over shapes, conformers and spins, with the learned potential OrbMol-v2, 2 runs (31 to 42 atoms): 189 to 447 s each on 16 vCPUs (AMD EPYC).", "ωB97X-D3(BJ) relaxations and vibrations, and single points in four functionals, in PySCF, 3 runs (31 to 42 atoms): 3,719 to 15,757 s each on 32 vCPUs (AMD EPYC).", "search over shapes, conformers and spins, with the learned potential OrbMol-v2 (11 atoms): 30 s on 4 vCPUs (AMD EPYC).", "ωB97X-D3(BJ) relaxations and vibrations, and single points in four functionals, in PySCF (11 atoms): 147 s on 8 vCPUs (AMD EPYC).", "search for a reaction's path, with the learned potential OrbMol-v2, 2 runs (42 atoms): 2,913 to 3,154 s each on 16 vCPUs (AMD EPYC).", "ωB97X-D3(BJ) saddle search and vibrations, and single points in four functionals, in PySCF (42 atoms): 14,192 s on 32 vCPUs (AMD EPYC).", "ωB97X-D3(BJ) relaxation of a complex, its vibrations, and single points in four functionals, in PySCF (42 atoms): 12,544 s on 32 vCPUs (AMD EPYC)."]}